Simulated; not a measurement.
{"reaction": "Ru(chd)(CO)3 + O → Ru(cyclo[CH2CHCHCHCHCH])(CO)3 + OH", "what": "Abstraction in the gas: O takes H from C.", "abbreviations": {"chd": "1,3-cyclohexadiene, C6H8"}, "about": "One reaction of two uncharged molecules in the gas. The first is a precursor for atomic layer or chemical vapour deposition, a fragment of one or the product of its earlier exchanges, and the other a co-reactant, etchant, by-product or radical that it may meet. Such reactions run where doses overlap, and are only analogues of those on a surface. The reaction was listed by rule, so the same pair may react faster in another way, and its molecules may never have been made. Each is taken as a monomer, though some, such as BH3 and many of Al's, dimerise. Formulas show which atoms are joined, and no multiple bonds.", "method": {"program": "PySCF 2.15.1, in Gaussian basis sets with density fitting. Elements beyond Kr have scalar-relativistic core potentials, and lighter ones no relativity.", "search": "The learned potential OrbMol-v2 searched each molecule's shapes, conformers and spins. It sought the path from random guesses with the bonds half made, and by drawing the free molecules together, and followed each saddle down on both sides. Isomers of one complex are taken to interconvert freely.", "structures": "The lowest few forms of each molecule and the lowest path's saddles were relaxed in ωB97X-D3(BJ), in def2-TZVP with def2-SVP on C and H. So were that path's intermediates, and the reactants' complex and the deepest one where the potential binds them by over 34 kJ/mol, in one whole spin. That functional also gave the harmonic vibrations (by finite differences), the dipoles, the Mayer bond orders and the Hirshfeld charges, whose free atoms are spherical, spin-restricted Hartree–Fock ones. A structure that is marked as repeated is ωB97X-V's instead, as are its vibrations.", "energies": "Single points on those structures in def2-TZVPD, with no counterpoise correction. ωB97M-V is the main method, and each molecule has the spin that is lowest in it. Open shells are unrestricted, and so is a singlet saddle, pair's complex or molecule with a partly filled d shell, where ωB97X-D3(BJ) finds that lower. Those states were tested for stability only in that functional, from which the others start. The d⁰ molecules of Cr, Ru and Os were tested too, unless a doubt says otherwise, but are taken as open shells only where all four functionals prefer that by 8 kJ/mol or more, since exact exchange favours it. Other singlet molecules are restricted and untested. r²SCAN has no exact exchange, and usually puts barriers too low. Spin–orbit coupling is left out, but for the levels of free O, OH and halogen atoms, which are from separate first-order PBE0 runs in our DFT code.", "thermal_terms": "Ideal gases at 1 bar, of rigid rotors with unscaled harmonic vibrations, each in one conformer. The entropy of modes under about 100 cm⁻¹ is damped by Grimme's formula. All the methods share these terms.", "rates": "Transition-state theory from the free reactants over each saddle, with Eckart's tunnelling. That is in series with their meeting, as hard spheres 5 Å across, and with the products' parting, by detailed balance with such a meeting (or for a single product, with its falling apart at kT/h). They're forward rates, in the limit of high pressure, with any complex in a steady state. An error of 10 kJ/mol changes one eightfold at 300 °C. The shared entropies' error can be tenfold too, and isn't in the spread."}, "known_errors": ["Against measurements on small molecules, ωB97M-V missed three of our five marks. Its reaction enthalpies are off by 7 kJ/mol on average (8%) in 27 cases with no transition metal, which passed, and by 20 (24%) in 14 with one, which missed. Its 16 rates of abstraction are off threefold on average, which passed. Its 12 other rates are off twentyfold, and their changes between like cases by 106%, which missed. The worst are its only two of transition metals: Ti(NMe2)4 with NH3 is ten million times too slow, for no known reason, and Fe(CO)4 with H2, which changes spin, 20,000 times too fast. Its 20 activation energies are off by 7 kJ/mol (42%), which missed. In that order CCSD(T), which lacks that Ti case, is off by 6%, 16%, elevenfold, eightfold and 21%. Four more cases have no calculated rate. Nearly all the rates are of silanes and germanes, and none is of Mo, W, Ru, Rh or Ir, nor of an exchange between centres, a silylation, an addition to an oxo or a transfer of O.", "In 47 random cases with a rate, most of them small, a separate search from other random starts gave one over ten times higher in 1 (2%), by 300,000 times, and over ten times lower in 2.", "DFT refines only the potential's lowest saddle for a stage, unless that fails. "], "molecules": {"Ru(chd)(CO)3": {"spin": "singlet", "reacting_bonds": ["C–H 1.10 Å, order 0.94"], "charges_e": ["Ru +0.28", "C -0.08"], "dipole_D": 2.26, "symmetry_number": 1}, "O": {"spin": "triplet", "dipole_D": 0.0, "symmetry_number": 1}, "Ru(cyclo[CH2CHCHCHCHCH])(CO)3": {"spin": "doublet", "charges_e": ["Ru +0.27"], "dipole_D": 2.91, "symmetry_number": 1}, "OH": {"spin": "doublet", "reacting_bonds": ["O–H 0.98 Å, order 0.99"], "charges_e": ["O -0.17"], "dipole_D": 1.75, "symmetry_number": 1}}, "reaction_enthalpy_at_298_K_kJ_mol": {"ωB97M-V": -64.7, "PW6B95-D3(BJ)": -71.1, "PBE0-D3(BJ)": -70.0, "r²SCAN-D4": -89.7, "range": "25.0 kJ/mol, 34% of their mean size", "signs": "agree"}, "of_which_zero_point_kJ_mol": -15.2, "reaction_entropy_at_298_K_J_mol_K": 44.2, "ωB97M-V_reaction_free_energy_at_1_bar_kJ_mol": {"100 °C": -81.2, "200 °C": -85.7, "300 °C": -90.3, "400 °C": -94.9}, "paths": [{"whole_spin": "triplet", "tries": 128, "path": "The lowest that one search found. A lower one may exist.", "another_search": "Those tries were in two searches, and the other's path is 3.0 powers of ten slower at 300 °C in ωB97M-V.", "stages": [{"saddle_between": "the reactants' complex and the products' complex, by descents on the potential, whose saddle is like this one", "imaginary_mode_cm-1": "1664i", "enthalpy_over_the_free_reactants_at_298_K_kJ_mol": {"ωB97M-V": -78.5, "PW6B95-D3(BJ)": -89.9, "PBE0-D3(BJ)": -93.8, "r²SCAN-D4": -142.3, "range": "63.8 kJ/mol, 63% of their mean size", "signs": "agree"}, "of_which_zero_point_kJ_mol": -15.1, "entropy_at_298_K_J_mol_K": -110.0, "parting": ["C–H 1.25 Å, order 0.60"], "forming": ["O–H 1.26 Å, order 0.39"], "other_bonds_between_the_two": ["Ru–O 1.99 Å, order 0.86"], "charge_on_the_first_reactants_atoms_e": 0.35, "spin_on_them": 1.33, "structure_Å": "Ru 0.00 0.00 0.00; C 0.90 -0.32 -2.97; H 0.07 -0.69 -3.57; C 1.23 -1.03 -1.73; H 0.98 -2.09 -1.67; C 2.12 -0.48 -0.81; H 2.60 -1.13 -0.07; C 2.71 0.86 -1.11; H 3.60 1.10 -0.51; H 1.83 1.66 -0.73; C 2.86 1.18 -2.59; H 2.99 2.26 -2.73; H 3.77 0.71 -3.01; C 1.67 0.70 -3.39; H 1.46 1.18 -4.35; C -0.71 -1.76 0.20; O -1.15 -2.81 0.30; C -1.74 0.82 0.31; O -2.72 1.33 0.57; C 0.69 0.05 1.79; O 1.07 0.10 2.86; O 0.61 1.84 -0.46"}], "lowest_complexes_found": [{"what": "the reactants' complex", "enthalpy_over_the_free_reactants_at_298_K_kJ_mol": {"ωB97M-V": -108.5, "PW6B95-D3(BJ)": -114.9, "PBE0-D3(BJ)": -111.3, "r²SCAN-D4": -155.5, "range": "47.0 kJ/mol, 38% of their mean size", "signs": "agree"}, "entropy_at_298_K_J_mol_K": -96.1, "parting": ["C–H 1.10 Å, order 0.92"], "forming": ["O–H 2.29 Å, order 0.00"], "other_bonds_between_the_two": ["Ru–O 1.86 Å, order 1.19"], "charge_on_the_first_reactants_atoms_e": 0.29, "spin_on_them": 1.0}]}], "rates": {"caution": "Some of these results are doubtful; see the notes after them.", "°C": [100, 200, 300, 400], "log10_rate_constant_cm3_per_molecule_and_s": {"ωB97M-V": [-9.2, -9.2, -9.2, -9.1], "PW6B95-D3(BJ)": [-9.2, -9.2, -9.2, -9.1], "PBE0-D3(BJ)": [-9.2, -9.2, -9.2, -9.1], "r²SCAN-D4": [-9.2, -9.2, -9.2, -9.1], "range": [0.0, 0.0, 0.0, 0.0]}, "ωB97M-V_log10_chance_per_collision": [0.0, 0.0, 0.0, 0.0], "ωB97M-V_limited_at_300_°C_by": "the reactants' meeting, so this is only a ceiling, and the need to line up can make the real rate far lower", "ωB97M-V_tunnelling_factor_at_the_highest_saddle": [1.0, 1.0, 1.0, 1.0], "notes_on_the_results": {"caution": ["The other search's path has a saddle, whose enthalpy in ωB97M-V is +0 kJ/mol over the free reactants, and gives a log10 rate constant of -12.2 at 300 °C. The path here may go through as narrow a pass, whose entropy its ceiling leaves out, so the real rate may be as low as that."]}}, "doubts": ["Some of these results are doubtful; see the notes after them."], "notes_on_the_results": {"doubts": ["Only one of the two searches found the lowest saddle, and it found no other near it. So this pair's saddles are easily missed, and a far lower one may exist.", "Its highest saddle lies below the free reactants in electronic energy, where transition-state theory overstates the rate. No barrier was sought on the way into the complex before it.", "At 100 °C and 1 bar a complex's free energy in ωB97M-V is 112 kJ/mol under both the free reactants' and the products'. So once collisions have cooled it the pair can be held there, and the products may come far more slowly than this rate, which counts only free reactants.", "The other search's path has a saddle, whose enthalpy in ωB97M-V is +0 kJ/mol over the free reactants, and gives a log10 rate constant of -12.2 at 300 °C. The path here may go through as narrow a pass, whose entropy its ceiling leaves out, so the real rate may be as low as that."]}, "run_times": ["search over shapes, conformers and spins, with the learned potential OrbMol-v2, 3 runs (2 to 21 atoms): 9 to 137 s each on 4 vCPUs (AMD EPYC, Intel Xeon).", "ωB97X-D3(BJ) relaxations and vibrations, and single points in four functionals, in PySCF, 2 runs (20 to 21 atoms): 2,688 to 5,405 s each on 16 vCPUs (AMD EPYC).", "ωB97X-D3(BJ) relaxations and vibrations, and single points in four functionals, in PySCF, 2 runs (1 to 2 atoms): 5 to 7 s each on 4 vCPUs (AMD EPYC).", "search for a reaction's path, with the learned potential OrbMol-v2, 2 runs (22 atoms): 768 to 947 s each on 16 vCPUs (AMD EPYC).", "ωB97X-D3(BJ) saddle search and vibrations, and single points in four functionals, in PySCF, 2 runs (22 atoms): 3,286 to 3,591 s each on 16 vCPUs (AMD EPYC, Intel Xeon).", "ωB97X-D3(BJ) relaxation of a complex, its vibrations, and single points in four functionals, in PySCF, 4 runs (22 atoms): 3,932 to 7,665 s each on 16 vCPUs (AMD EPYC).", "ωB97X-V relaxation of a complex, its vibrations, and single points in four functionals, in PySCF (22 atoms): 9,492 s on 32 vCPUs (Intel Xeon)."]}